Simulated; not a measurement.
{"formula": "La4InGe3", "space_group": "Pmm2", "property": "plasma frequency and Fermi velocity", "method": {"name": "r²SCAN", "program": "The DFT code and BoltzTraP2 26.3.1", "known_error": "In our tests on 28 metals, its plasma frequencies missed the measured ones by 13% in the median and were mostly too high, most of all in the magnets Fe and FeSn, at 1.7 and 2.6 times the measured."}, "notes": ["BoltzTraP2 interpolated the bands from 168 irreducible k-points. The sums over the Fermi surface are at 300 K, without spin–orbit coupling. The plasma frequency is Drude's, unscreened. All electrons are taken to have one mean free path λ, which isn't calculated. Correlations that make electrons heavier are left out.", "These are the figures of the magnetic order that is given, and can change much with that order.", "The remaining notes are on the crystal's structure and ground state.", "r²SCAN can give a metal moments that are too large, or that the real one lacks, and can choose the wrong order."], "structure": {"cell": {"a": 4.233, "b": 4.622, "c": 11.661}, "sites": [["La", "1a", 0, 0, 0], ["La", "1b", 0, 0.5, 0.4874], ["La", "1c", 0.5, 0, 0.273], ["La", "1d", 0.5, 0.5, 0.7824], ["In", "1a", 0, 0, 0.7047], ["Ge", "1b", 0, 0.5, 0.2086], ["Ge", "1c", 0.5, 0, 0.5514], ["Ge", "1d", 0.5, 0.5, 0.0634]], "relaxed_in": "r²SCAN", "starting_structure": "a guess, made by putting other elements into a known structure and scaling its cell"}, "values": {"plasma_frequency_eV": 2.49, "rms_fermi_velocity_1e5_m_per_s": 3.42, "resistivity_times_mean_free_path_1e-16_ohm_m2": 28.8, "lowest_plasma_frequency_eV": 1.5, "highest_plasma_frequency_eV": 3.65, "resistivity_times_mean_free_path_along_best_axis_1e-16_ohm_m2": 13.9, "resistivity_times_mean_free_path_along_worst_axis_1e-16_ohm_m2": 68.7, "spin_polarisation_of_current_percent": 1}, "ground_state": {"method": "r²SCAN", "program": "dft", "energy_above_hull_meV_per_atom": 52, "magnetic_order": "ferrimagnetic", "kind_of_order_is_decided_in_this_method": false}, "notes_on_the_results": {"notes": ["The plasma frequency is 3.65 eV along a, 1.72 along b and 1.50 along c, with a root mean square of 2.49.", "The resistivity times λ is 13.9 × 10⁻¹⁶ Ω m² along a, 56.1 along b and 68.7 along c, with a harmonic mean of 28.8.", "The mean plasma frequency is 1.77 eV for the spin of the positive moments and 1.75 eV for the spin of the negative moments, which add in squares. In these sums the two spins have 0.31 and 0.27 states per eV and atom, with root-mean-square velocities of 3.33 and 3.52 × 10⁵ m/s. With one relaxation time, the current's spin polarisation is 1%, in favour of the spin of the positive moments."]}, "run_times": {"this_property": ["r²SCAN single point with band energies, 3 runs (8 atoms, 432 k-points, spin-polarised): from 39 s (bands at 72 k-points) to 57 s (bands at 320 k-points) on 16 vCPUs (AMD EPYC), summing to 2.4 min.", "BoltzTraP2, band interpolation and Boltzmann transport, 2 runs (8 atoms, 10 bands): 3 s (72 irreducible k-points) and 3 s (168 irreducible k-points) on 4 vCPUs (Intel Xeon).", "Together these used 39 vCPU-minutes."]}}